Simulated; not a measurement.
{"property": "segregation of a dopant, solute or vacancy to a planar fault", "host": "InP", "host_structure": "zinc-blende", "fault": "intrinsic stacking fault on (1 1 1)", "guest": "O on a site of P, at a charge of +1", "series": ["Guests on sites of P at the intrinsic stacking fault on (1 1 1) in zinc-blende InP"], "definition": "A segregation energy is that of the cell with the guest at a site, less that with it at the reference, 13.3 Å from the fault's middle. A negative one means that the fault binds the guest. The cell has a uniform background of opposite charge, and no free carriers. The record is for this charge alone, which needn't be the stable one. The fault is polar: in r²SCAN an electron's potential energy steps by +0.033 eV across it, as the height rises towards the cation face. So a positive guest lies 0.033 eV higher anywhere below the fault, until free carriers screen the step. Its energies are shifted to count from the crystal on the other side, with the repeated cell's own field taken out. Every method takes r²SCAN's step, so they agree more than they otherwise would. ", "method": "r²SCAN in VASP 6.6.1, with plane waves and PAW, in a fixed periodic cell of 192 sites, in which the faults lie 27 Å apart and the guest 14.6 Å from its images. The learned potential PET-MAD, which knows no charge, relaxed 20 starts, with the guest or its neighbours pushed off each site. r²SCAN relaxed every atom, from each ideal site, shaken and without symmetry. It took the PAW files P, In and O, and our own optimiser moved the atoms. Any Bader charges are critic2's, on VASP's grid, and any moments are within the PAW spheres. The plane waves had a cutoff of 500 eV, with Gaussian smearing of 0.01 eV, and energies are taken to zero width. The k-mesh was 2×2×1, shifted off Γ. Each final structure was run with and without spin, unless it had closed shells and a gap of over 0.4 eV, and the lower state kept. HSE06 and PBEsol repeated the main sites as single points on r²SCAN's structures, at 500 and 500 eV. The structures were scaled by 0.998 for PBEsol, which brings the pure host to that functional's own volume. HSE06 began from r²SCAN's spin, at the one k-point (¼, ¼, ¼) and with a coarser grid for the orbitals, and its energies add r²SCAN's change from those to its own mesh and grid. There is no spin–orbit coupling, and no vibration or temperature. Neighbours are listed out to 3.14 Å, or to 1.22 times the nearest one's distance if that is more. The clean fault's and the perfect crystal's values are from smaller cells, with their own meshes and cutoffs. VASP's warning BRMIX is harmless where it comes from starting a charged cell with neutral atoms' densities.", "known_errors": "No segregation energy has been checked against a measurement. Wider or longer cells moved ten guests' energies by 0.003 eV (3%) on average, and at most by 0.019. A search with about three times the starts, and harder shakes, changed one of 32 cases drawn at random by over 0.01 eV: an interstitial H, by 0.08. None of those guests had a lone pair. Any checks and tests that are quoted were made in another program, our DFT code, on like cells. On 33 cases in semiconductors, the two programs' segregation energies differed on average by 0.005 eV (2%) in r²SCAN and 0.004 (2%) in HSE06, and at most by 0.04 of 1.5 eV.", "segregation_energy_on_the_site_nearest_the_fault's_middle_eV": {"r2SCAN": 0.006, "HSE06": -0.001, "PBEsol": 0.004}, "agreement": "Every method is within 0.01 of zero.", "lowest_site_near_the_fault": {"height_ang": 3.01, "segregation_energy_eV": {"r2SCAN": -0.014, "HSE06": -0.023, "PBEsol": -0.017}}, "sites": [{"height_ang": -0.43, "segregation_energy_eV": {"r2SCAN": 0.006, "HSE06": -0.001, "PBEsol": 0.004}, "r2SCAN": {"without_the_guest": {"stacking": "hexagonal", "neighbours_ang": "3 In at 2.576, 1 In at 2.581"}, "neighbours_ang": "4 In at 2.358", "move_off_the_site_ang": 0.01, "bader_charge_e": -1.1, "gap_on_a_mesh_that_misses_the_band_edges_eV": 0.97}}, {"height_ang": 3.01, "segregation_energy_eV": {"r2SCAN": -0.014, "HSE06": -0.023, "PBEsol": -0.017}, "r2SCAN": {"without_the_guest": {"stacking": "hexagonal", "neighbours_ang": "3 In at 2.574, 1 In at 2.581"}, "neighbours_ang": "1 In at 2.347, 2 In at 2.360, 1 In at 2.364", "move_off_the_site_ang": 0.01, "bader_charge_e": -1.1, "gap_on_a_mesh_that_misses_the_band_edges_eV": 0.99}}, {"height_ang": -3.87, "segregation_energy_eV": {"r2SCAN": 0.04}, "r2SCAN": {"without_the_guest": {"stacking": "cubic", "neighbours_ang": "4 In at 2.576"}, "neighbours_ang": "4 In at 2.360", "move_off_the_site_ang": 0.02, "bader_charge_e": -1.1, "gap_on_a_mesh_that_misses_the_band_edges_eV": 0.94}}, {"height_ang": -10.74, "segregation_energy_eV": {"r2SCAN": 0.034}, "r2SCAN": {"without_the_guest": {"stacking": "cubic", "neighbours_ang": "4 In at 2.575"}, "neighbours_ang": "2 In at 2.356, 1 In at 2.359, 1 In at 2.364", "move_off_the_site_ang": 0.0, "bader_charge_e": -1.1, "gap_on_a_mesh_that_misses_the_band_edges_eV": 0.92}}, {"height_ang": 13.31, "role": "the reference", "stands_at_eV": 0.0, "r2SCAN": {"without_the_guest": {"stacking": "cubic", "neighbours_ang": "4 In at 2.575"}, "neighbours_ang": "3 In at 2.359, 1 In at 2.361", "move_off_the_site_ang": 0.01, "bader_charge_e": -1.1, "gap_on_a_mesh_that_misses_the_band_edges_eV": 0.93}}], "clean_fault_r2SCAN": {"energy_mJ_per_m2": 17.8, "expansion_along_the_normal_ang": 0.016, "volume_for_each_site_ang3": 26.3}, "perfect_crystal_r2SCAN": {"space_group": "F-43m (216)", "unstrained_cell_to_which_the_indices_refer": {"a_ang": 5.946, "b_ang": 5.946, "c_ang": 5.946, "alpha": 90.0, "beta": 90.0, "gamma": 90.0}, "bulk_modulus_at_fixed_shape_and_sites_GPa": 70, "unstrained_gap_on_its_own_denser_mesh_eV": 0.94}, "structures_r2SCAN": {"about": "The atoms are those nearest the guest, in Å from it, with z along the fault's normal.", "cell_ang": [[12.614, -7.283, 0.0], [0.0, 14.566, 0.0], [0.0, 0.0, 27.482]], "at_a_height_of_-0.43_ang": ["O 0.000 0.000 0.000", "In -1.925 1.113 0.779", "In 0.003 0.000 -2.359", "In 0.003 -2.227 0.779", "In 1.930 1.113 0.779", "P -2.065 1.194 -3.350", "P -2.045 1.182 3.366", "P 0.004 -2.388 -3.350", "P 0.004 -2.365 3.366", "P 2.071 1.194 -3.350", "P -4.114 -0.022 -0.015", "P 2.052 1.182 3.366", "P -2.037 3.577 -0.015", "P -2.074 -3.556 -0.015", "P 2.044 3.576 -0.015", "P 2.080 -3.556 -0.015", "P 4.120 -0.022 -0.015", "In 0.004 0.000 4.365"], "at_the_reference": ["O 0.000 0.000 0.000", "In 0.001 0.000 -2.356", "In -1.928 -1.114 0.782", "In 0.002 2.227 0.782", "In 1.930 -1.113 0.781", "P -2.044 -1.181 3.359", "P 0.002 2.362 3.359", "P 2.047 -1.182 3.358", "P -2.063 1.191 -3.350", "P 2.066 1.191 -3.350", "P 0.002 -2.384 -3.350", "P -4.119 0.013 -0.012", "P -2.047 -3.576 -0.012", "P -2.071 3.562 -0.012", "P 2.074 3.561 -0.012", "P 2.050 -3.575 -0.012", "P 4.122 0.013 -0.012"]}, "run_times": ["r²SCAN relaxation of the perfect crystal, in VASP (2 atoms): 128 s on 16 vCPUs (AMD EPYC).", "r²SCAN relaxation of a fault, with single points of it and of the perfect crystal, in VASP, 2 runs (16 to 28 atoms): 157 to 460 s each on 32 vCPUs (AMD EPYC).", "a search of a guest's sites and forms on the learned potential PET-MAD (192 atoms): 93 s on 16 vCPUs (AMD EPYC).", "r²SCAN runs of the wide cell without a guest, in VASP, 2 runs (192 atoms): 1,049 to 2,124 s each on 32 vCPUs (AMD EPYC).", "r²SCAN relaxation and single point of a guest at one site, in VASP, 5 runs (192 atoms): 6,357 to 8,588 s each on 32 vCPUs (AMD EPYC).", "HSE06 single points on r²SCAN's structures, in VASP, 3 runs (192 atoms): 4,020 to 5,613 s each on 32 vCPUs (AMD EPYC, Intel Xeon).", "PBEsol search for the perfect crystal's volume, in VASP (2 atoms): 20 s on 16 vCPUs (AMD EPYC).", "PBEsol single points on r²SCAN's structures, in VASP, 3 runs (192 atoms): 608 to 743 s each on 32 vCPUs (AMD EPYC, Intel Xeon)."]}